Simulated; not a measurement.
{"property": "how strain changes a point defect's energies", "host": "silicon", "formula": "Si", "defect": "N on a site of Si paired with a vacancy of Si", "symbol": "N_Si–v_Si", "method": "Plane-wave PAW DFT, in a supercell of 256 sites with one k-point away from Γ, Gaussian smearing of 0.01 eV and no symmetry, at 0 K and without vibrations, dispersion or spin–orbit coupling. Each charge starts from its own lowest site, structure and spin, which a search of many sites, rebonded shapes and random moves had found in r²SCAN and HSE06, without strain and with an older build. Other low shapes or spins were tried again here, and any that came lower was taken. HSE06 relaxed the atoms to 0.005 eV/Å without strain, and to 0.01 at each strain of the series. DD-r²SCAN and r²SCAN each moved the atoms again, without strain. Each method has its own lattice and elastic constants, and its cutoff's middle is 510 eV in HSE06, 570 eV in DD-r²SCAN and 570 eV in r²SCAN. DD-r²SCAN is a dielectric-dependent global hybrid on r²SCAN, whose 8.5% of exact exchange is the inverse of r²SCAN's optical permittivity. G₀W₀ gives only the slope of the host's gap, on r²SCAN's orbitals and lattice and among 6×6×6 k-points, and warned that its gap or screening isn't converged. Each relaxed cell was searched for lower electronic states, with an open shell's net spin held. A strained one starts from the unstrained structure and magnetic order, so another form may come lower under strain. Dipoles come from the stress less the perfect supercell's, averaged over the defect's own symmetry. Charged formation energies have Kumagai and Oba's correction, with r²SCAN's static permittivity and its slope in the strain. Their dipoles take the band edge's own slope, in place of the program's estimated offset.", "known_error": "Against measurements, and as a share of their mean size, HSE06 missed the volumes of 12 dopants in Si, Ge, GaAs and diamond by 20% on average, the pressure shifts of 16 levels in Si, Ge, GaAs and InP by 19%, and the traceless dipoles of 6 defects in Si and diamond by 26%, with every clear sign right. Most of those levels' shifts are largely the band's own. No other host was checked, and so no oxide or nitride.", "definitions": "Strain and stress are positive in tension. The conventional cell's a lies along x and its b in the plane of x and y, and tensors are listed as xx, yy, zz, yz, xz and xy. The elastic dipole is minus the formation energy's slope in the strain, with the atoms' chemical potentials fixed. The relaxation volume is that energy's slope in the pressure, where 1 Å³ is 6.24 meV/GPa. It's the crystal's change of volume at a fixed number of sites. An atom's listed neighbours are only its nearest, and may leave out bonds that are over about a tenth longer. So these volumes and the series leave out the new site that a vacancy's atom may take elsewhere, which its formation volume and enthalpy would include. A charged defect's values depend on where its electrons go, and have the Fermi level tied to the valence band's top unless they name the conduction band. Where a strain splits either edge, dipoles and slopes take its mean, while the series takes the highest valence state and the lowest conduction one. Under biaxial strain the crystal is a film on the named plane with a free face, and under uniaxial stress a bar along the named direction with free sides, both by linear elasticity. Slopes are for the printed orientation under each equivalent plane or direction. The series takes at each sign the one that lowers the energy most, as if the defect could turn. Each charge is oriented and turned by itself, so the difference of two charges' printed slopes needn't be a level's.", "notes": ["At the charge -1: Another spin lay close in the search, so the spin is uncertain.", "At a biaxial strain of -2% in HSE06, the charge +1 may have changed its form, as an atom moved 0.44 Å.", "At a biaxial strain of -1% in HSE06, the charge +1 may have changed its form, as an atom moved 0.43 Å and its energy is 40 meV lower than the stresses account for.", "At a uniaxial strain of -1% in HSE06, the charge +1 may have changed its form, as an atom moved 0.44 Å and its energy is 35 meV lower than the stresses account for.", "At a biaxial strain of -2% in HSE06, the charge -1 may have changed its form, as an atom moved 0.38 Å.", "At a biaxial strain of -1% in HSE06, the charge -1 may have changed its form, as an atom moved 0.38 Å.", "At a uniaxial strain of -1% in HSE06, the charge -1 may have changed its form, as an atom moved 0.38 Å."], "host_crystal": {"space_group": "Fd-3m", "a_b_c_Å": {"HSE06": [5.439, 5.439, 5.439], "DD-r²SCAN": [5.438, 5.438, 5.438], "r²SCAN": [5.444, 5.444, 5.444]}, "volume_per_atom_Å3": {"HSE06": 20.11, "DD-r²SCAN": 20.1, "r²SCAN": 20.17}, "bulk_modulus_GPa": {"HSE06": 98, "DD-r²SCAN": 99, "r²SCAN": 97}, "elastic_constants_in_HSE06_GPa": {"C11": 169, "C12": 63, "C44": 81}, "band_gap_eV": {"HSE06": 1.14, "DD-r²SCAN": 1.13, "r²SCAN": 0.77}, "gap_under_pressure_meV_per_GPa": {"HSE06": -17.8, "DD-r²SCAN": -17.0, "r²SCAN": -17.7, "G₀W₀": -15.4}, "dipole_to_add_per_unit_charge_for_the_conduction_band_in_HSE06_eV": [-1.7, -1.7, -1.7, 0.0, 0.0, 0.0]}, "states": [{"charge": 1, "net_spin_μB": 0, "structure_in_HSE06": {"point_group_within_0.04_Å": "3m", "in_words": "One N has 3 Si at 1.83 Å, and lies 0.56 Å from a site of Si, which in the perfect crystal has 4 neighbours at a mean 2.35 Å. A site of Si, which in the perfect crystal has 4 neighbours at a mean 2.35 Å, is empty, with 3 Si at 2.25 to 2.28 Å and 1 N at 2.92 Å from its middle. The host's other largest moves are Si by 0.41 Å, Si by 0.41 Å and Si by 0.41 Å.", "nearest_atoms_Å": ["N 0.84 0.84 -0.84", "Si 1.74 -0.48 -1.74", "Si -0.48 1.74 -1.74", "Si 1.74 1.74 0.48", "Si 0.35 -2.19 2.19", "Si -2.19 -2.20 -0.36", "Si -2.20 0.37 2.21"]}, "Bader_charges_and_volumes_in_HSE06": "N -2.29 e and 20.3 Å³", "elastic_dipole_eV": {"HSE06": [-17.5, -17.5, -17.5, -9.4, -9.4, 9.4], "DD-r²SCAN": [-17.3, -17.3, -17.3, -9.3, -9.3, 9.3], "r²SCAN": [-16.9, -16.9, -16.9, -9.1, -9.1, 9.1]}, "relaxation_volume_Å3": {"HSE06": -28.5, "DD-r²SCAN": -28.0, "r²SCAN": -27.9}, "relaxation_volume_with_the_Fermi_level_at_the_conduction_band_Å3": {"HSE06": -31.4, "DD-r²SCAN": -30.7, "r²SCAN": -30.7}, "slopes_of_the_formation_energy": {"meV_per_%_of_biaxial_strain": {"(0 0 1), (0 1 0), (1 0 0)": {"HSE06": 220, "DD-r²SCAN": 219, "r²SCAN": 214}}, "meV_per_%_of_strain_under_uniaxial_stress": {"[1 1 0], [1 0 -1], [0 1 -1]": {"HSE06": 2, "DD-r²SCAN": 3, "r²SCAN": 3}, "[1 -1 0], [0 1 1], [1 0 1]": {"HSE06": 203, "DD-r²SCAN": 201, "r²SCAN": 197}}}}, {"charge": 0, "net_spin_μB": 1, "structure_in_HSE06": {"point_group_within_0.04_Å": "m", "in_words": "One N has 3 Si at 1.83 Å, and lies 0.56 Å from a site of Si, which in the perfect crystal has 4 neighbours at a mean 2.35 Å. A site of Si, which in the perfect crystal has 4 neighbours at a mean 2.35 Å, is empty, with 2 Si at 2.00 Å, 1 Si at 2.40 Å and 1 N at 2.92 Å from its middle. The host's other largest moves are Si by 0.47 Å, Si by 0.47 Å, Si by 0.41 Å and Si by 0.41 Å. The largest moments, in μB, are 0.47 on Si.", "nearest_atoms_Å": ["N 0.84 0.84 -0.84", "Si 1.73 -0.48 -1.74", "Si -0.48 1.73 -1.74", "Si 1.73 1.73 0.49", "Si 0.15 -1.90 2.22", "Si -1.90 0.15 2.22", "Si -2.25 -2.25 -0.50"]}, "Bader_charges_and_volumes_in_HSE06": "N -2.29 e and 20.0 Å³", "elastic_dipole_eV": {"HSE06": [-23.7, -23.7, -15.1, -6.1, -6.1, 14.3], "DD-r²SCAN": [-23.2, -23.2, -14.7, -6.0, -6.0, 14.0], "r²SCAN": [-22.4, -22.4, -14.5, -6.0, -6.0, 13.5]}, "relaxation_volume_Å3": {"HSE06": -34.1, "DD-r²SCAN": -33.0, "r²SCAN": -32.7}, "slopes_of_the_formation_energy": {"meV_per_%_of_biaxial_strain": {"(0 0 1)": {"HSE06": 363, "DD-r²SCAN": 355, "r²SCAN": 341}, "(0 1 0), (1 0 0)": {"HSE06": 212, "DD-r²SCAN": 209, "r²SCAN": 205}}, "meV_per_%_of_strain_under_uniaxial_stress": {"[1 1 0]": {"HSE06": 17, "DD-r²SCAN": 17, "r²SCAN": 17}, "[1 -1 0]": {"HSE06": 322, "DD-r²SCAN": 315, "r²SCAN": 303}, "[1 0 -1], [0 1 -1]": {"HSE06": 34, "DD-r²SCAN": 34, "r²SCAN": 33}, "[0 1 1], [1 0 1]": {"HSE06": 164, "DD-r²SCAN": 162, "r²SCAN": 160}}}}, {"charge": -1, "net_spin_μB": 0, "structure_in_HSE06": {"point_group_within_0.04_Å": "m", "in_words": "One N has 3 Si at 1.83 Å, and lies 0.56 Å from a site of Si, which in the perfect crystal has 4 neighbours at a mean 2.35 Å. A site of Si, which in the perfect crystal has 4 neighbours at a mean 2.35 Å, is empty, with 1 Si at 1.66 Å, 2 Si at 2.09 Å and 1 N at 2.92 Å from its middle. The host's other largest moves are Si by 0.75 Å, Si by 0.41 Å, Si by 0.41 Å and Si by 0.41 Å.", "nearest_atoms_Å": ["N 0.84 -0.84 0.84", "Si -1.90 0.10 -1.90", "Si 1.73 -1.72 -0.50", "Si -0.50 -1.72 1.73", "Si 1.74 0.48 1.74", "Si -2.26 1.92 0.25", "Si 0.25 1.92 -2.26"]}, "Bader_charges_and_volumes_in_HSE06": "N -2.29 e and 19.6 Å³", "elastic_dipole_eV": {"HSE06": [-22.6, -30.6, -22.6, -12.2, 1.9, -12.2], "DD-r²SCAN": [-22.0, -30.2, -22.0, -12.0, 1.7, -12.0], "r²SCAN": [-21.4, -29.4, -21.4, -11.7, 1.7, -11.7]}, "relaxation_volume_Å3": {"HSE06": -41.3, "DD-r²SCAN": -40.1, "r²SCAN": -39.8}, "relaxation_volume_with_the_Fermi_level_at_the_conduction_band_Å3": {"HSE06": -38.5, "DD-r²SCAN": -37.4, "r²SCAN": -37.0}, "slopes_of_the_formation_energy": {"meV_per_%_of_biaxial_strain": {"(0 0 1), (1 0 0)": {"HSE06": 365, "DD-r²SCAN": 361, "r²SCAN": 351}, "(0 1 0)": {"HSE06": 224, "DD-r²SCAN": 219, "r²SCAN": 213}}, "meV_per_%_of_strain_under_uniaxial_stress": {"[1 1 0], [0 1 1]": {"HSE06": 300, "DD-r²SCAN": 297, "r²SCAN": 289}, "[1 -1 0], [0 1 -1]": {"HSE06": 40, "DD-r²SCAN": 41, "r²SCAN": 40}, "[1 0 -1]": {"HSE06": 125, "DD-r²SCAN": 121, "r²SCAN": 117}, "[1 0 1]": {"HSE06": 85, "DD-r²SCAN": 84, "r²SCAN": 82}}}}], "levels": [{"transition": "(+1/0)", "above_the_valence_band_eV": {"HSE06": 0.19, "DD-r²SCAN": 0.17, "r²SCAN": 0.05}, "growth_of_its_distance_from_the_valence_band_meV_per_GPa": {"HSE06": -35, "DD-r²SCAN": -31, "r²SCAN": -30}, "growth_of_its_distance_from_the_conduction_band_meV_per_GPa": {"HSE06": 17, "DD-r²SCAN": 14, "r²SCAN": 12}}, {"transition": "(0/-1)", "above_the_valence_band_eV": {"HSE06": 0.78, "DD-r²SCAN": 0.79, "r²SCAN": 0.57}, "growth_of_its_distance_from_the_valence_band_meV_per_GPa": {"HSE06": -45, "DD-r²SCAN": -45, "r²SCAN": -45}, "growth_of_its_distance_from_the_conduction_band_meV_per_GPa": {"HSE06": 27, "DD-r²SCAN": 28, "r²SCAN": 27}}], "agreement_of_the_methods": "Each of the defect's volumes and slopes has 3 methods. Of the 23 that aren't close to zero, they agree on every sign, and their range is a median 4% of the largest size. They agree on the order of the charges' volumes.", "series_in_HSE06": {"hydrostatic_pressure": {"volume_change_%": [-1.5, 0.0, 1.5], "pressure_GPa": [1.52, 0.0, -1.42], "band_gap_eV": [1.109, 1.136, 1.162], "charge_+1": {"change_in_formation_energy_meV": [-280, 0, 244], "the_same_at_the_conduction_band_meV": [-308, 0, 270], "mean_distance_from_N_to_its_3_nearest_Si_Å": [1.825, 1.832, 1.838], "mean_distance_from_an_empty_site_of_Si_to_its_neighbours_Å": [2.361, 2.427, 2.488]}, "charge_0": {"change_in_formation_energy_meV": [-329, 0, 297], "mean_distance_from_N_to_its_3_nearest_Si_Å": [1.825, 1.832, 1.838], "mean_distance_from_an_empty_site_of_Si_to_its_neighbours_Å": [2.286, 2.329, 2.375]}, "charge_-1": {"change_in_formation_energy_meV": [-396, 0, 364], "mean_distance_from_N_to_its_3_nearest_Si_Å": [1.825, 1.831, 1.838], "mean_distance_from_an_empty_site_of_Si_to_its_neighbours_Å": [2.156, 2.19, 2.228]}, "(+1/0)_above_the_valence_band_eV": [0.145, 0.193, 0.246], "(0/-1)_above_the_valence_band_eV": [0.715, 0.782, 0.848]}, "biaxial_strain_on_(0 0 1)_unless_another_is_named": {"strain_%": [-2.0, -1.0, 0.0, 1.0, 2.0], "stress_GPa": [-3.92, -1.9, 0.0, 1.8, 3.49], "volume_change_per_unit_strain": 1.26, "band_gap_eV": [0.89, 1.015, 1.136, 0.965, 0.8], "rise_of_the_valence_top_beyond_its_mean_slope_meV": [97, 46, 0, 86, 169], "what_spin–orbit_coupling_would_add_to_that_rise_meV": [0, 0, 0, -14, -15], "charge_+1": {"change_in_formation_energy_meV": [-631, -285, 0, 275, 501], "the_same_at_the_conduction_band_meV": [-877, -406, 0, 104, 165], "mean_distance_from_N_to_its_3_nearest_Si_Å": [1.821, 1.827, 1.832, 1.837, 1.843], "mean_distance_from_an_empty_site_of_Si_to_its_neighbours_Å": [2.361, 2.387, 2.427, 2.478, 2.526]}, "charge_0": {"plane": ["(0 0 1)", "(0 0 1)", null, "(0 1 0)", "(0 1 0)"], "change_in_formation_energy_meV": [-822, -387, 0, 193, 352], "mean_distance_from_N_to_its_3_nearest_Si_Å": [1.82, 1.826, 1.832, 1.837, 1.843], "mean_distance_from_an_empty_site_of_Si_to_its_neighbours_Å": [2.275, 2.3, 2.329, 2.367, 2.405]}, "charge_-1": {"plane": ["(0 0 1)", "(0 0 1)", null, "(0 1 0)", "(0 1 0)"], "change_in_formation_energy_meV": [-1007, -464, 0, 125, 223], "mean_distance_from_N_to_its_3_nearest_Si_Å": [1.818, 1.824, 1.831, 1.837, 1.842], "mean_distance_from_an_empty_site_of_Si_to_its_neighbours_Å": [2.185, 2.205, 2.19, 2.224, 2.262]}, "(+1/0)_above_the_valence_band_eV": [0.002, 0.091, 0.193, 0.111, 0.044], "(0/-1)_above_the_valence_band_eV": [0.596, 0.705, 0.782, 0.713, 0.653]}, "uniaxial_stress_along_[1 1 0]_unless_another_is_named": {"strain_%": [-1.0, 0.0, 1.0], "stress_GPa": [-1.76, 0.0, 1.7], "volume_change_per_unit_strain": 0.59, "band_gap_eV": [1.027, 1.136, 1.048], "rise_of_the_valence_top_beyond_its_mean_slope_meV": [74, 0, 40], "what_spin–orbit_coupling_would_add_to_that_rise_meV": [-13, 0, -5], "charge_+1": {"direction": ["[1 -1 0]", null, "[1 1 0]"], "change_in_formation_energy_meV": [-214, 0, 36], "the_same_at_the_conduction_band_meV": [-323, 0, -52], "mean_distance_from_N_to_its_3_nearest_Si_Å": [1.828, 1.832, 1.833], "mean_distance_from_an_empty_site_of_Si_to_its_neighbours_Å": [2.406, 2.427, 2.444]}, "charge_0": {"direction": ["[1 -1 0]", null, "[1 1 0]"], "change_in_formation_energy_meV": [-334, 0, 10], "mean_distance_from_N_to_its_3_nearest_Si_Å": [1.827, 1.832, 1.833], "mean_distance_from_an_empty_site_of_Si_to_its_neighbours_Å": [2.317, 2.329, 2.346]}, "charge_-1": {"direction": ["[1 1 0]", null, "[1 -1 0]"], "change_in_formation_energy_meV": [-422, 0, -8], "mean_distance_from_N_to_its_3_nearest_Si_Å": [1.826, 1.831, 1.833], "mean_distance_from_an_empty_site_of_Si_to_its_neighbours_Å": [2.221, 2.19, 2.204]}, "(+1/0)_above_the_valence_band_eV": [0.073, 0.193, 0.167], "(0/-1)_above_the_valence_band_eV": [0.694, 0.782, 0.765]}}, "run_times": ["r²SCAN relaxation and search for lower states of the perfect supercell, in the DFT code (256 atoms): 229 s on 16 vCPUs (AMD EPYC).", "r²SCAN relaxation, in the DFT code, 5 runs (255 atoms): 327 to 722 s each on 8 vCPUs (AMD EPYC, Intel Xeon).", "HSE06 relaxation and search for lower states of the perfect supercell, in the DFT code (256 atoms): 48 s on one H200.", "HSE06 relaxation and search for lower states, in the DFT code, 2 runs (255 atoms): 47 s each on one H200.", "HSE06 relaxations and searches for lower states under strain of the perfect supercell, in the DFT code, 5 runs (256 atoms): 83 to 147 s each on one H200.", "HSE06 relaxations and searches for lower states under strain, in the DFT code, in which at least one calculation stopped for want of memory, 2 runs (255 atoms): 2,316 to 2,620 s each on 16 vCPUs (AMD EPYC 9755, Intel Xeon 6975P-C).", "HSE06 relaxations and searches for lower states under strain, in the DFT code, 2 runs (255 atoms): 12,952 to 21,415 s each on 32 vCPUs (AMD EPYC 9755, Intel Xeon).", "HSE06 relaxation and search for lower states, in the DFT code (255 atoms): 59 s on one H100.", "r²SCAN relaxation, in the DFT code, 4 runs (255 atoms): 158 to 477 s each on 16 vCPUs (AMD EPYC, Intel Xeon).", "HSE06 relaxations and searches for lower states under strain, in the DFT code (255 atoms): 371 s on one H200.", "HSE06 relaxation, in the DFT code, 2 runs (255 atoms): 21 to 22 s each on one H200.", "HSE06 relaxation and search for lower states, in the DFT code, in which at least one calculation stopped for want of memory (255 atoms): 2,233 s on 16 vCPUs (Intel Xeon).", "HSE06 relaxation and search for lower states, in the DFT code (255 atoms): 2,540 s on 32 vCPUs (AMD EPYC 9755).", "DD-r²SCAN relaxation and search for lower states of the perfect supercell, in the DFT code (256 atoms): 62 s on one H200.", "DD-r²SCAN relaxation and search for lower states, in the DFT code, 3 runs (255 atoms): 62 to 88 s each on one H100.", "r²SCAN relaxation and search for lower states, in the DFT code, 3 runs (255 atoms): 289 to 338 s each on 16 vCPUs (AMD EPYC)."]}